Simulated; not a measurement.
{"series": "Ordered monolayers: R–PO(OH)₂ → RPO₃* + H₂; bare Mo(110); 4.77 molecules per nm²", "what_changes": "the tail", "about": "These values are gathered from the members' own records, and the series may have further members that aren't given here. A pair of members is compared in the methods that have both. The methods disagree on it if two put it in opposite orders, each by more than any stated margin, and it's otherwise too close to tell if one is within that margin. Signs are counted likewise. A percentage is null where the mean size is within the margin. Agreement between methods doesn't show that they're right.", "quantities": [{"quantity": "the energy of the equation, per molecule, in eV", "methods_and_checks": ["Plane-wave PAW DFT in VASP 6.6.1, at 0 K with no vibrations. rev-vdW-DF2 relaxed the structures, and r²SCAN+rVV10, optB88-vdW and BEEF-vdW are single points on those. These calculations missed our marks against measured monolayers, as their changes of work function are off by 69 to 87%, mostly too negative, and their energies are unchecked. A second, harder search of 55 random layers found a packing over 0.1 eV lower for 3 of them, by up to 0.3 eV (16%). It moved their changes of work function, which depend strongly on the packing, by about 0.14 eV (12%) on average, and by up to 1.6 eV."], "members": [{"member": "R = butyl", "rev-vdW-DF2": -3.43, "r²SCAN+rVV10": -3.61, "optB88-vdW": -3.69, "BEEF-vdW": -2.91}, {"member": "R = phenyl", "rev-vdW-DF2": -3.26, "r²SCAN+rVV10": -3.52, "optB88-vdW": -3.52, "BEEF-vdW": -2.67}, {"member": "R = octyl", "rev-vdW-DF2": -3.77, "r²SCAN+rVV10": -3.96, "optB88-vdW": -4.17, "BEEF-vdW": -3.19}, {"member": "R = dodecyl", "rev-vdW-DF2": -4.11, "r²SCAN+rVV10": -4.31, "optB88-vdW": -4.66, "BEEF-vdW": -3.47}, {"member": "R = octadecyl", "rev-vdW-DF2": -4.63, "r²SCAN+rVV10": -4.84, "optB88-vdW": -5.39, "BEEF-vdW": -3.89}], "agreement": {"margin": 0.1, "all methods": {"on_each_member's_sign": {"agree": 5, "disagree": 0}, "on_each_pair's_order": {"agree": 9, "disagree": 0, "too_close_to_tell": 1}}, "r²SCAN+rVV10 against rev-vdW-DF2": {"on_each_member's_sign": {"agree": 5, "disagree": 0}, "on_each_pair's_order": {"agree": 9, "disagree": 0, "too_close_to_tell": 1}, "mean_difference": -0.208, "mean_absolute_difference_as_percent_of_the_mean_size": 5.4, "mean_absolute_difference_in_changes_between_members_as_percent_of_their_mean_size": 5.3}, "optB88-vdW against rev-vdW-DF2": {"on_each_member's_sign": {"agree": 5, "disagree": 0}, "on_each_pair's_order": {"agree": 10, "disagree": 0}, "mean_difference": -0.446, "mean_absolute_difference_as_percent_of_the_mean_size": 11.6, "mean_absolute_difference_in_changes_between_members_as_percent_of_their_mean_size": 37.7}, "BEEF-vdW against rev-vdW-DF2": {"on_each_member's_sign": {"agree": 5, "disagree": 0}, "on_each_pair's_order": {"agree": 10, "disagree": 0}, "mean_difference": 0.614, "mean_absolute_difference_as_percent_of_the_mean_size": 16.0, "mean_absolute_difference_in_changes_between_members_as_percent_of_their_mean_size": 14.6}}}, {"quantity": "the change of work function, in eV", "methods_and_checks": ["Plane-wave PAW DFT in VASP 6.6.1, at 0 K with no vibrations. rev-vdW-DF2 relaxed the structures, and r²SCAN+rVV10, optB88-vdW and BEEF-vdW are single points on those. These calculations missed our marks against measured monolayers, as their changes of work function are off by 69 to 87%, mostly too negative, and their energies are unchecked. A second, harder search of 55 random layers found a packing over 0.1 eV lower for 3 of them, by up to 0.3 eV (16%). It moved their changes of work function, which depend strongly on the packing, by about 0.14 eV (12%) on average, and by up to 1.6 eV."], "members": [{"member": "R = butyl", "rev-vdW-DF2": -1.33, "r²SCAN+rVV10": -1.3, "optB88-vdW": -1.27, "BEEF-vdW": -1.12}, {"member": "R = phenyl", "rev-vdW-DF2": -2.14, "r²SCAN+rVV10": -2.2, "optB88-vdW": -2.09, "BEEF-vdW": -1.96}, {"member": "R = octyl", "rev-vdW-DF2": -1.32, "r²SCAN+rVV10": -1.28, "optB88-vdW": -1.25, "BEEF-vdW": -1.1}, {"member": "R = dodecyl", "rev-vdW-DF2": -1.32, "r²SCAN+rVV10": -1.28, "optB88-vdW": -1.25, "BEEF-vdW": -1.11}, {"member": "R = octadecyl", "rev-vdW-DF2": -1.32, "r²SCAN+rVV10": -1.29, "optB88-vdW": -1.26, "BEEF-vdW": -1.11}], "agreement": {"margin": 0.3, "all methods": {"on_each_member's_sign": {"agree": 5, "disagree": 0}, "on_each_pair's_order": {"agree": 4, "disagree": 0, "too_close_to_tell": 6}}, "r²SCAN+rVV10 against rev-vdW-DF2": {"on_each_member's_sign": {"agree": 5, "disagree": 0}, "on_each_pair's_order": {"agree": 4, "disagree": 0, "too_close_to_tell": 6}, "mean_difference": 0.016, "mean_absolute_difference_as_percent_of_the_mean_size": 2.7, "mean_absolute_difference_in_changes_between_members_as_percent_of_their_mean_size": 12.7}, "optB88-vdW against rev-vdW-DF2": {"on_each_member's_sign": {"agree": 5, "disagree": 0}, "on_each_pair's_order": {"agree": 4, "disagree": 0, "too_close_to_tell": 6}, "mean_difference": 0.062, "mean_absolute_difference_as_percent_of_the_mean_size": 4.2, "mean_absolute_difference_in_changes_between_members_as_percent_of_their_mean_size": 3.0}, "BEEF-vdW against rev-vdW-DF2": {"on_each_member's_sign": {"agree": 5, "disagree": 0}, "on_each_pair's_order": {"agree": 4, "disagree": 0, "too_close_to_tell": 6}, "mean_difference": 0.206, "mean_absolute_difference_as_percent_of_the_mean_size": 13.9, "mean_absolute_difference_in_changes_between_members_as_percent_of_their_mean_size": 4.8}}}]}